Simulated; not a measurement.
{"property": "local vibrational modes of a defect", "host": "cubic BN", "formula": "BN", "defect": "C on a site of B", "symbol": "C_B", "charge": "-1", "space_group_of_the_host": "F-43m", "series": ["Local modes of an atom on a site of B in cubic BN", "Local modes of C_B in cubic BN, by charge", "Local modes of C_B(-1) across hosts"], "method": "Every value is calculated by DFT, and not measured, in the plane-wave PAW program VASP 6.6.1, and is in the meta-GGA r²SCAN unless it's under another method's name. The cell has 96 sites, on the lattice of r²SCAN in our DFT code, with one mean-value k-point, a cutoff of 500 eV and the PAW files B_GW, C_GW_new and N_GW_new. Its charge has a uniform background, and its forces no correction for that. Each run began with a rough one in PBEsol, from neutral atoms, whose mismatch in charge can set off a BRMIX warning there. The form and spin that it starts from were the lowest at this charge in HSE06, in a search of many sites, shapes and spins in our DFT code, on an earlier build, in which this charge is stable for some Fermi levels. That leaves out states whose carrier spreads into the host's bands. Such a search misses a lower form in about 4% of cases. r²SCAN relaxed that start, and moved the light atom (C#1) by ±0.02 Å along three axes. The other force constants began as the perfect supercell's in r²SCAN, with guessed springs for new bonds. Those that a local mode needs were then calculated, by further moves along it, until at least 95% of it lay along calculated moves. That analysis is by our own code. To compare methods, the screened hybrid HSE06 and the GGAs PBEsol and RPBE were each set to relax the defect in that cell, and to move one light atom there along its stiffest axis. All keep that one lattice. Each method's own would change its values. There is no dispersion term, spin–orbit coupling, temperature or zero-point expansion of the lattice.", "lab_check": "For modes of heavier atoms, r²SCAN passed a check against 45 measured lines in semiconductors, with none in an oxide. It found no mode for one. Its harmonic values of the rest were 2.0% off on average and 9% at worst, and its changes between defects in one host were 8% off, with the right sign in 269 of the 270 that were over 3%. HSE06 was about 2% off, and PBEsol and RPBE 3 to 4% too low. Over both H and heavier atoms, 45 isotope shifts were 4.6% off. Most of the measured lines were read in abstracts, reviews and tables, and no mode in a gap of the host's bands was among them.", "known_error": "In 95 defects in oxides, nitrides and other crystals with wide gaps, a cell of about twice this size changed local modes by 0.5% on average and 2.6% at most, but for one that relaxed otherwise. A 2×2×2 k-mesh changed those of about 120 defects by 0.2% on average and 3% at most. Harder PAW files at 950 eV changed 115 defects' modes by 0.5% on average and 7% at most. Moving every atom changed three defects' by at most 0.2%. A mode near a band's edge can count as local in one cell and not in another, and one can be missed if it's weakly localised, above all in a gap, or if it lies mostly on a displaced neighbour. Under 1,000 cm⁻¹ HSE06's values, which come from its forces, are now and then rough. ", "definitions": "A local mode here lies outside the perfect crystal's phonon bands (over 1% above their top, or in a gap and 2.5% clear of them), and has at least 30% of its kinetic energy on the light atoms and their neighbours. The defect's other atoms may have modes of their own, which are given apart, and only where they were calculated and lie over 2% above the bands. The point group is that of the atoms within about 3 Å of the defect, to 0.05 Å. Modes that it makes degenerate are given as one, at their mean, since the cell's shape and its k-points can split them, and can lower the point group too. Wavenumbers are harmonic unless they're called anharmonic, and are for each element's commonest isotope. Whether a mode shows in infrared absorption or Raman scattering isn't calculated. A light atom's force constants and own wavenumbers are with every other atom held, along its three principal axes, and aren't lines of a spectrum. Its quartiles are those of the wavenumbers among which its kinetic energy along that axis is shared once all atoms move. Inside the host's bands these are rough, since they rest mostly on the perfect crystal's force constants, and are no sharp lines. A small v is a vacancy.", "structure_in_r²SCAN": {"shape": "One C lies 0.65 Å from a 4-fold site of B, with 3 N at 1.48 to 1.49 Å and 1 B at 1.60 Å. Of the host's other atoms, these have drawn apart: B–N from 1.56 to 2.13 Å.", "point_group": "Cs", "atoms_Å": {"C#1": "0.000 0.000 0.000", "N#2": "0.486 -0.486 -1.309", "N#3": "-1.252 -0.535 0.591", "N#4": "0.534 1.258 0.593", "B#5": "1.133 -1.133 -0.072"}, "largest_force_left_eV/Å": 0.005}, "electrons_in_r²SCAN": {"net_spin_μB": 0, "least_gap_within_one_spin_at_the_k_point_eV": 4.03, "energies_of_other_net_spins_above_it_unrelaxed_eV": {"2 μB": 4.2}}, "top_of_the_host's_phonon_bands_in_r²SCAN": "1312 cm⁻¹, from the force constants of a perfect cell of 216 sites. Those lack the long-range field of the longest longitudinal optical waves, which may lie higher, or in a gap. Without that field a gap among the optical bands can also close, and a mode in it then isn't listed.", "local_modes": "In r²SCAN none was found about C#1, whose motion is shared among the host's own modes, or only weakly localised.", "light_atoms_in_r²SCAN": [{"atom": "C#1", "neighbours_Å": {"N#2": 1.478, "N#3": 1.484, "N#4": 1.49, "B#5": 1.604}, "principal_axes": [{"axis": "0.80 0.04 -0.60", "force_constant_eV/Å²": 45.5, "own_wavenumber_cm⁻¹": 1015, "quartiles_cm⁻¹": [710, 1110, 1190]}, {"axis": "-0.29 -0.85 -0.44", "force_constant_eV/Å²": 44.6, "own_wavenumber_cm⁻¹": 1005, "quartiles_cm⁻¹": [720, 1100, 1170]}, {"axis": "0.53 -0.53 0.67", "force_constant_eV/Å²": 30.3, "own_wavenumber_cm⁻¹": 828, "quartiles_cm⁻¹": [680, 810, 960]}]}], "own_wavenumber_of_C#1_along_its_stiffest_axis": {"by_method_cm⁻¹": {"r²SCAN": 1015, "HSE06": 1049, "PBEsol": 1009, "RPBE": 1006}, "methods'_range_as_%_of_their_mean": 4.2}, "bonds_by_method_Å": {"mean from C#1 to N#2, N#3 and N#4": {"r²SCAN": 1.484, "HSE06": 1.479, "PBEsol": 1.48, "RPBE": 1.485}}, "host_crystal": {"primitive_cell_Å": ["1.8049 -1.8049 0.0000", "-1.8049 0.0000 -1.8049", "1.8049 1.8049 0.0000"], "supercell_matrices": {"96 sites": [[2, -2, 0], [4, 3, 3], [-2, 1, 3]]}}, "run_times": ["r²SCAN relaxation, force constants and local modes, in VASP, in the small cell (96 atoms): 775 s on 16 vCPUs (Intel Xeon).", "HSE06 relaxation and displacements, in VASP, in the small cell (96 atoms): 901 s on 16 vCPUs (AMD EPYC).", "PBEsol relaxation and displacements, in VASP, in the small cell (96 atoms): 192 s on 16 vCPUs (AMD EPYC).", "RPBE relaxation and displacements, in VASP, in the small cell (96 atoms): 170 s on 16 vCPUs (AMD EPYC).", "r²SCAN single point at another spin, in VASP, in the small cell (96 atoms): 110 s on 16 vCPUs (AMD EPYC)."]}